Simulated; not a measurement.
{"film": "amorphous Ga–Zn oxide (Ga:Zn = 1:5)", "defect": "an added H₂ molecule", "series": "H₂ molecules in amorphous Ga–Zn oxide (Ga:Zn = 1:5), from site to site", "method": "Plane-wave PAW DFT in our DFT code, at the one k-point (¼, ¼, ¼) and at the film's own fixed lattice. r²SCAN found the structures, with the middle of a smooth cutoff at 330 eV in the searches and then at 540 eV. HSE06, DD-PBE0 and HISS are single points at those structures, at 510 eV. DD-PBE0 has 1/ε∞ = 0.288 of exact exchange, by the film's calculated ε∞, and HISS is a double range-separated hybrid. An even number of electrons was relaxed without spin, and then tested for a lower magnetic state in r²SCAN, but in the hybrids only at saddles with a narrow gap. \"HSE06, relaxed\" is no single point, but has each structure converged again in HSE06. At each charge DFT relaxed starting structures about the site, and for a full shell that stayed there a learned potential proposed more. The lowest form at the site was taken, which needn't be the lowest in the cell. Where hops were searched, it then settled, step by step, into any lower minimum that it reaches with its electrons kept, either over less than 0.2 eV or, if that minimum is no hop away, by a way no higher than its lowest hop. Values are for the settled form unless they say otherwise. Only intact H₂ was searched, and a split pair may lie lower. Its turning is treated as a harmonic vibration, which is crude in a wide void. A hop moves an O or H by over 1.5 Å to another site, or changes what an H is bonded to. It keeps any trapped electrons at every minimum and saddle on its way, and in r²SCAN has a barrier back of at least 0.15 eV. Its barrier is r²SCAN's highest saddle over the start, with no zero-point energy or correction for images. Where it has several, those within 0.1 eV of that one were tested too, and some lower ones, as where its prefactor is large. Its rate adds the waiting time over any of them that lengthens the wait by a quarter or more in some method. An untested one may still be the slowest. A rate is along that one way, and counts no time in any minimum but the start. A hop's end may fall further. A single hop may be undone, so these aren't the activation energies of diffusion. Climbing-image nudged elastic bands (NEBs) ran towards the likeliest neighbouring minima. A saddle was sought at each hump, and any that converged was relaxed down both sides, until saddles, or NEBs with no hump, joined the two ends, or a few rounds had run. The lowest hops found are given, with each sort of end in turn. Rates are from harmonic transition-state theory with quantum modes and no thermal expansion, times Skodje and Truhlar's tunnelling factor for a parabolic barrier. A prefactor is one saddle's rate divided by exp(−barrier/kT), so it includes the zero-point energy, which the barrier leaves out. Every method's rate has r²SCAN's prefactor, in which any other mode within 15 cm⁻¹ of zero counts as 15. The modes are the whole cell's, at the lower cutoff. Structures and charges are r²SCAN's. In, Ga and Zn count as bonded to O within 2.65, 2.35 and 2.5 Å, and to H within 2.45, 2.2 and 2.25. A bond to O is broken or made if it passes that by 0.15 Å on both sides. Coordinates are in Å from the O, the vacant site, the H or the middle of two H.", "film's_making": "The film is modelled by 7 cubic, periodic and stoichiometric cells of 150 atoms, with no surface and no hydrogen of their own. A learned potential cooled each from a melt, at 30 K/ps from 1,900 to 700 K, at no pressure. Most compositions were cooled more slowly, but those like this one then tend to crystallise. 1 more of this film's cells was dropped for beginning to crystallise. r²SCAN relaxed the cells to zero pressure, though a cube keeps a shear stress of about 1 GPa, and aged them: it put a vacancy (neutral, and +2) or a proton at each O, or a hydride beside each metal atom, relaxed, undid that and relaxed again, and kept any form that was over 0.04 eV lower with no O–O or metal–metal bond. A wider search can still find lower ones. A sputtered or ALD film isn't made so, and its structure may differ.", "known_errors": "At 34 sites r²SCAN's search was repeated with twice the effort and another seed. Of their 50 lowest barriers, 37 stayed within 0.05 eV. The rest moved by a median of 24%, and three several-fold, mostly as the defect began in another form. At the full cutoff and with opposite finite differences, 12 hops' r²SCAN prefactors moved by 0.08 of a decade (root mean square; 20%), but the harmonic approximation itself wasn't tested. Converged again in cells eight times as large, in r²SCAN at the lower cutoff, 61 barriers moved by 0.10 eV (root mean square; 12% of their mean), and most where the defect rearranges the film widely. Nine more had saddles whose filled level lay over r²SCAN's conduction edge or within 0.3 eV of it, and at least four of those ionised. Even with their electrons kept at the defect, the nine fell by 25% on average (17% in HSE06 at those structures), and two by over 75%. At the same structures, 31 r²SCAN barriers differed in VASP by 0.05 eV (root mean square; 6%). Against the RPA at the same structures, 36 barriers of defects with H were on average 12% lower in r²SCAN, and 7 to 8% in HSE06 and DD-PBE0, while HISS's scattered by 12%. For 24 of bare vacancies, the root mean square difference was 5% in HSE06 and DD-PBE0, 10% in r²SCAN and 14% in HISS.", "lab_check": "We found no measured barrier or rate that is known to be this defect's, so these values are unchecked. Models of films' anneals and transistors' drift that were built on like calculations have missed their tests against measurements.", "cell": {"atoms": "Ga12 Zn60 O78", "side_Å": 12.46, "film's_density_g/cm³": 5.27}, "site": "cell 4, site 113, an O that was chosen beside its cell's widest void", "charges": [{"charge": "0", "start": {"hydrogen_is": "H₂", "hydrogen": [{"nearest_O_Å": 2.609, "other_H_Å": 0.75, "Bader_charge_e": -0.02}, {"nearest_O_Å": 2.501, "other_H_Å": 0.75, "Bader_charge_e": 0.01}]}, "search": "66 relaxations at neighbouring places, 26 NEBs and 35 saddles", "hops": [{"hop": "from H₂ to one H on metal and a hydroxyl", "saddles_on_the_way": 1, "H_moves_Å": [1.9, 0.83], "film's_change": {"furthest_move": "Zn by 1.03 Å", "move_over_0.5_Å": "1 Zn", "bonds_made": "1 Ga–O and 1 Zn–O"}, "saddle": {"its_unstable_mode_moves_most": "H", "hydrogen": [{"nearest_O_Å": 1.332, "next_O_Å": 2.63, "between_those_O_Å": 3.14, "nearest_O's_metals": "Ga at 1.88 Å (4 O), Zn at 2.01 Å (4 O), Zn at 2.13 Å (4 O)", "other_H_Å": 0.949, "Bader_charge_e": 0.37}, {"nearest_O_Å": 2.276, "its_metals": "Zn at 1.79 Å (3 O)", "other_H_Å": 0.949, "Bader_charge_e": -0.38}], "atoms_within_3.5_Å_of_the_moving_H_xyz": "H 0.00 0.00 0.00; H -0.02 -0.74 -0.59; O 0.00 1.15 0.67; Zn 1.66 -1.23 -0.96; Ga -0.72 2.06 -0.80; Zn 1.98 0.95 1.43; O 2.23 -1.04 0.92; O -2.06 0.95 -1.57; Zn -2.69 -0.85 -0.93; Zn -1.59 -1.18 2.28; Zn -1.29 2.01 1.96; Ga 1.29 -2.31 1.86; O -2.80 -1.44 0.91; O 0.24 2.38 -2.27; O 2.69 0.07 -1.94", "imaginary_wavenumber_cm⁻¹": 698}, "end": {"hydrogen_is": "one H on metal and a hydroxyl", "hydrogen": [{"nearest_O_Å": 0.98, "next_O_Å": 2.7, "between_those_O_Å": 3.18, "nearest_O's_metals": "Ga at 1.92 Å (4 O), Zn at 2.02 Å (4 O), Zn at 2.41 Å (4 O)", "other_H_Å": 1.805, "Bader_charge_e": 0.57}, {"nearest_O_Å": 2.678, "its_metals": "Zn at 1.64 Å (3 O)", "other_H_Å": 1.805, "Bader_charge_e": -0.46}]}, "end_over_the_start_eV": {"r²SCAN": 0.09, "HSE06": 0.08, "DD-PBE0": 0.1, "HISS": 0.22, "HSE06, relaxed": 0.08}, "barrier_eV": {"r²SCAN": 0.44, "HSE06": 0.47, "DD-PBE0": 0.51, "HISS": 0.66, "HSE06, relaxed": 0.48}, "barrier's_range_across_methods": {"eV": 0.22, "percent_of_their_mean": 42}, "zero-point_change_eV": -0.03, "rates": {"100 °C": {"prefactor_THz": 0.33, "log10_of_the_rate_per_second": {"r²SCAN": 5.6, "HSE06": 5.1, "DD-PBE0": 4.6, "HISS": 2.6, "HSE06, relaxed": 5.1}, "range_in_decades": 2.9, "H's_rate_over_D's": 2.3}, "250 °C": {"prefactor_THz": 0.15, "log10_of_the_rate_per_second": {"r²SCAN": 6.9, "HSE06": 6.6, "DD-PBE0": 6.2, "HISS": 4.8, "HSE06, relaxed": 6.6}, "range_in_decades": 2.1, "H's_rate_over_D's": 2.1}, "400 °C": {"prefactor_THz": 0.094, "log10_of_the_rate_per_second": {"r²SCAN": 7.7, "HSE06": 7.4, "DD-PBE0": 7.1, "HISS": 6.0, "HSE06, relaxed": 7.4}, "range_in_decades": 1.6, "H's_rate_over_D's": 2.0}}}, {"hop": "from H₂ to one H on metal and a hydroxyl", "saddles_on_the_way": 1, "H_moves_Å": [3.67, 0.78], "film's_change": {"furthest_move": "Zn by 1.10 Å", "move_over_0.5_Å": "2 Zn and 1 O", "bonds_made": "1 Ga–O and 1 Zn–O"}, "saddle": {"its_unstable_mode_moves_most": "H", "hydrogen": [{"nearest_O_Å": 1.366, "next_O_Å": 2.44, "between_those_O_Å": 2.73, "nearest_O's_metals": "Ga at 1.85 Å (4 O), Zn at 1.99 Å (4 O), Zn at 1.99 Å (4 O)", "other_H_Å": 0.939, "Bader_charge_e": 0.38}, {"nearest_O_Å": 2.267, "its_metals": "Zn at 1.77 Å (3 O)", "other_H_Å": 0.939, "Bader_charge_e": -0.38}], "atoms_within_3.5_Å_of_the_moving_H_xyz": "H 0.00 0.00 0.00; H -0.11 -0.90 0.23; O -0.30 1.32 -0.13; Ga -1.30 1.23 1.42; Zn 1.21 -1.86 0.93; Zn -1.89 0.88 -1.25; O 0.83 0.09 -2.29; O 2.51 -0.73 0.07; O -2.68 0.26 0.55; O -0.60 0.49 2.92; Ga 2.37 -0.73 -1.76; Zn 0.48 2.97 -0.93; Zn -0.25 -1.39 -2.96; O -2.07 -0.43 -2.65", "imaginary_wavenumber_cm⁻¹": 740}, "end": {"hydrogen_is": "one H on metal and a hydroxyl", "hydrogen": [{"nearest_O_Å": 1.02, "next_O_Å": 1.53, "between_those_O_Å": 2.53, "nearest_O's_metals": "Ga at 1.90 Å (4 O), Zn at 2.01 Å (4 O), Zn at 2.11 Å (5 O)", "other_H_Å": 3.408, "Bader_charge_e": 0.64}, {"nearest_O_Å": 2.744, "its_metals": "Zn at 1.63 Å (3 O), Zn at 2.22 Å (4 O)", "other_H_Å": 3.408, "Bader_charge_e": -0.44}]}, "end_over_the_start_eV": {"r²SCAN": -0.84, "HSE06": -0.89, "DD-PBE0": -0.86, "HISS": -0.75, "HSE06, relaxed": -0.88}, "barrier_eV": {"r²SCAN": 0.52, "HSE06": 0.54, "DD-PBE0": 0.57, "HISS": 0.68, "HSE06, relaxed": 0.55}, "barrier's_range_across_methods": {"eV": 0.16, "percent_of_their_mean": 27}, "zero-point_change_eV": -0.02, "rates": {"100 °C": {"prefactor_THz": 1.2, "log10_of_the_rate_per_second": {"r²SCAN": 5.0, "HSE06": 4.8, "DD-PBE0": 4.3, "HISS": 2.9, "HSE06, relaxed": 4.7}, "range_in_decades": 2.1, "H's_rate_over_D's": 2.3}, "250 °C": {"prefactor_THz": 0.59, "log10_of_the_rate_per_second": {"r²SCAN": 6.7, "HSE06": 6.6, "DD-PBE0": 6.2, "HISS": 5.2, "HSE06, relaxed": 6.5}, "range_in_decades": 1.5, "H's_rate_over_D's": 2.1}, "400 °C": {"prefactor_THz": 0.38, "log10_of_the_rate_per_second": {"r²SCAN": 7.7, "HSE06": 7.5, "DD-PBE0": 7.3, "HISS": 6.5, "HSE06, relaxed": 7.5}, "range_in_decades": 1.2, "H's_rate_over_D's": 2.0}}}, {"hop": "H₂ moves to another place", "saddles_on_the_way": 1, "H_moves_Å": [3.97, 4.88], "film's_change": {"furthest_move": "O by 0.23 Å"}, "saddle": {"its_unstable_mode_moves_most": "H", "hydrogen": [{"nearest_O_Å": 1.976, "other_H_Å": 0.749, "Bader_charge_e": 0.08}, {"nearest_O_Å": 2.385, "other_H_Å": 0.749, "Bader_charge_e": -0.1}], "atoms_within_3.5_Å_of_the_moving_H_xyz": "H 0.00 0.00 0.00; H -0.25 0.21 -0.67; Zn 0.22 -0.20 2.33; O 1.61 -1.39 -1.09; O -1.68 0.08 1.75; O 1.78 0.68 1.52; Ga 2.51 -0.20 0.08; Ga -2.37 0.83 0.23; O -1.70 1.37 -1.37; Zn 0.63 -2.63 -0.09; O 0.57 -2.18 1.77; O -0.29 -0.34 -3.28; Ga 1.27 -1.21 -2.89", "imaginary_wavenumber_cm⁻¹": 241}, "end": {"hydrogen_is": "H₂", "hydrogen": [{"nearest_O_Å": 2.085, "other_H_Å": 0.745, "Bader_charge_e": 0.0}, {"nearest_O_Å": 2.205, "other_H_Å": 0.745, "Bader_charge_e": -0.02}]}, "end_over_the_start_eV": {"r²SCAN": 0.55, "HSE06": 0.55, "DD-PBE0": 0.55, "HISS": 0.57, "HSE06, relaxed": 0.55}, "barrier_eV": {"r²SCAN": 0.82, "HSE06": 0.84, "DD-PBE0": 0.86, "HISS": 0.92, "HSE06, relaxed": 0.85}, "barrier's_range_across_methods": {"eV": 0.1, "percent_of_their_mean": 12}, "zero-point_change_eV": 0.03, "rates": {"100 °C": {"prefactor_THz": 0.36, "log10_of_the_rate_per_second": {"r²SCAN": 0.5, "HSE06": 0.2, "DD-PBE0": 0.0, "HISS": -0.8, "HSE06, relaxed": 0.1}, "range_in_decades": 1.3, "H's_rate_over_D's": 1.1}, "250 °C": {"prefactor_THz": 0.41, "log10_of_the_rate_per_second": {"r²SCAN": 3.7, "HSE06": 3.5, "DD-PBE0": 3.4, "HISS": 2.8, "HSE06, relaxed": 3.5}, "range_in_decades": 0.9, "H's_rate_over_D's": 1.2}, "400 °C": {"prefactor_THz": 0.43, "log10_of_the_rate_per_second": {"r²SCAN": 5.5, "HSE06": 5.3, "DD-PBE0": 5.2, "HISS": 4.8, "HSE06, relaxed": 5.3}, "range_in_decades": 0.7, "H's_rate_over_D's": 1.3}}}]}], "note_on_the_runs": "A run of rough relaxations has up to four, with the time of all and the steps of the longest.", "run_times": ["rough r²SCAN relaxations of a search, in our DFT code, 18 runs (152 atoms): 114 to 1,661 s each on 4 vCPUs (AMD EPYC, Intel Xeon).", "rough r²SCAN bands, with their saddles and descents, in our DFT code, 19 runs (152 atoms): 83 to 5,997 s each on 8 vCPUs (AMD EPYC, Intel Xeon).", "rough r²SCAN bands, with their saddles and descents, in our DFT code, 7 runs (152 atoms): 984 to 5,863 s each on 4 vCPUs (AMD EPYC, Intel Xeon).", "r²SCAN saddle search and single point, in our DFT code, 3 runs (152 atoms): 161 to 196 s each on 8 vCPUs (AMD EPYC).", "single points in HSE06, DD-PBE0, HISS, with the search for lower states, in our DFT code, 6 runs (152 atoms): 36 to 55 s each on one H100.", "HSE06 saddle search and single point, in our DFT code, 3 runs (152 atoms): 24 to 34 s each on one H100.", "r²SCAN relaxation and single point, in our DFT code, 3 runs (152 atoms): 271 to 522 s each on 8 vCPUs (Intel Xeon).", "HSE06 relaxation and single point, in our DFT code, 3 runs (152 atoms): 23 to 35 s each on one H100.", "the whole cell's rough r²SCAN force constants, by finite differences, in our DFT code, 4 runs (152 atoms): 159 to 192 s each on one H100."]}